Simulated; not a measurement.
{"material": "Pm-3m VIr₃(110) on R-3m SrCN₂(01-12)", "family": "metals on semiconductors and insulators", "design": {"substrate": "SrCN2", "film": "VIr3", "fit": 1}, "method": "One abrupt interface between two stoichiometric slabs in vacuum, at 0 K, with the film strained to the substrate. Indices are on the axes of each space group's standard setting. Each crystal was relaxed beforehand in r²SCAN+rVV10 in VASP. The learned potential PET-MAD ranked its faces and endings, and with D3 chose the arrangement, and but for magnetic metals and some other magnets set the film's thinning and inner displacements and each slab's far face, which DFT holds as they are. r²SCAN+rVV10 in our DFT code (PAW, 480 eV, dipole correction) relaxed up to 6 Å on each side of the interface, and the same atoms of each slab alone, for up to three pairs of endings. The values are those of the pair with the highest work of separation less the cost of its two cuts, which is the potential's less what the bare slabs gain in DFT. Band edges are those of the unstrained bulk crystals in HSE06, plus any spin–orbit shift from r²SCAN in VASP, lined up by the atoms' potentials in each slab's middle, and followed to the interface along any field there.", "check_against_measurements": {"summary": "The barriers were compared with published measurements on 249 pairs, whatever face was measured and with a pair's two barriers related by its measured gap, and were 0.45 eV off for electrons and 0.53 for holes (root mean square), with the largest misses on wide gaps. Their differences between two substrates under one metal beat predicting none, though for electrons only narrowly without the gaps of over 5 eV, but those between two metals on one substrate didn't: they were 0.44 eV off against 0.38, though 70% of those measured at 0.2 eV or more had the right sign. The works were compared with those of 62 pairs, mostly from liquid drops on ceramics or glass and then raised by 28% (the median by which the solid metals' calculated surface energies exceed their liquids' measured surface tensions), and were 0.76 J/m² too high on average, most of all on nitrides, SiC and diamond, and their differences were worse than predicting none (1.04 against 0.54 J/m²). The dipole is unchecked. Where two metals' barriers were calculated to differ by 0.65 eV or more, the measured difference was typically a third of that, so a ranking of metals is the calculation's, and may not hold in real contacts. The 25 electron barriers that were calculated at 0.6 eV or less, with 1.5 eV or more for holes, were 0.5 eV too low on average. About a fifth of the library was added after this comparison: most of its magnets, ordered alloys and semimetals, every crystal of over 24 atoms, and those with Pr, Nd or a noble gas. Eleven electron barriers with those metals, seven of them Cr's, were then 0.77 eV off, or 0.43 without Cr on BN, which was 2.2 eV too low. Three more were stopped unfinished.", "properties": {"electron barrier": {"bar": "missed, with an error in a change of substrate of 0.63 eV, against a bar of 0.40 and 1.31 for predicting no change", "least_change_taken_as_resolved": "0.65 eV"}, "hole barrier": {"bar": "missed, with an error in a change of substrate of 0.80 eV, against a bar of 0.40 and 1.71 for predicting no change", "least_change_taken_as_resolved": "0.8 eV"}}, "failed": {"a barrier's change between two metals on one substrate": "an error of 0.44 eV, against a bar of 0.40 and 0.38 for predicting no change", "work of separation": "an error in a change of 1.04 J/m², against a bar of 0.45 and 0.54 for predicting no change"}}, "known_limit": "Against measurements of liquid metals on crystals with a gap, this method's works of separation did worse than predicting no change. They are those of ideal, clean faces, and can be many times the measured ones, above all on diamond, SiC and nitrides. Our DFT code often warns that a k-mesh, which is shifted off Γ, lacks the crystal's symmetry. For 107 bulk crystals with that warning, the HSE06 gaps were within 0.1 eV of VASP's. Its effect on the slabs is untested.", "warnings": ["Nothing tests whether the two crystals would react, or whether this interface could be grown. Other faces, endings or oxygen contents can give very different values."], "substrate": {"formula": "SrCN2", "space_group": "R-3m", "lattice_lengths_A": [3.952, 3.952, 15.122], "face": "(01-12)", "cells_in_the_ending": 1, "outer_planes_before_relaxing": "N, SrC at 0.5 Å, N at 1.0 Å", "hse06_gap_eV": 4.41, "r2scan_rvv10_gap_without_spin_orbit_coupling_eV": 3.46, "spin_orbit_coupling_included": true, "bare_ionisation_energy_eV": 5.08, "bare_electron_affinity_eV": 0.67}, "film": {"formula": "VIr3", "space_group": "Pm-3m", "lattice_lengths_A": [3.8, 3.8, 3.8], "face": "(110)", "cells_in_the_ending": 1, "outer_planes_before_relaxing": "VIr, Ir₂ at 1.3 Å, VIr at 2.7 Å", "note": "The lattice lengths are the unstrained crystal's, and the bare levels the strained film's.", "bare_work_function_eV": 4.35}, "fit": "1 cell of VIr₃(110) on 1 of SrCN₂(01-12), with [001] along [2-1-10], in 21.9 Å² and 44 atoms; the film is strained by +4.0% and +3.0% in the plane and −1.3% along its normal", "values": {"electron_barrier_eV": 1.62, "hole_barrier_eV": 2.79, "work_of_separation_J_per_m2": 1.83, "shortest_distance_across_A": 2.02, "interface_dipole_eV": 2.05}, "standard_errors": {"work_of_separation_J_per_m2": 0.03, "electron_barrier_eV": 0.32, "hole_barrier_eV": 0.32, "interface_dipole_eV": 0.14, "shortest_distance_across_A": 0.05}, "definitions": {"electron_barrier_eV": "The substrate's conduction edge less the Fermi level.", "hole_barrier_eV": "The Fermi level less the substrate's valence edge.", "work_of_separation_J_per_m2": "The energy to part the interface into two relaxed slabs, with the film still strained.", "shortest_distance_across_A": "The shortest distance between an atom of the substrate and one of the film.", "interface_dipole_eV": "How far joining raises the film's levels against the substrate's, from where a common vacuum level puts them.", "standard_errors": "Rough allowances for tied endings, a field in a slab, charge in r²SCAN's bands or a semimetal's gap on the k-mesh. They aren't statistical, and leave out the method's own error."}, "search": ["the learned potential PET-MAD, with D3's dispersion, relaxed 32 placings of 2 pairs of endings, and has a work of separation of 1.94 J/m² for this one", "SrCN₂ ends, before relaxing and in one cell of its face, in N, SrC at 0.5 Å, N at 1.0 Å", "VIr₃ ends, before relaxing and in one cell of its face, in VIr, Ir₂ at 1.3 Å, VIr at 2.7 Å"], "other_endings": ["in the same DFT with VIr₃ ending in Ir₂, VIr at 1.3 Å, Ir₂ at 2.7 Å, which ranks 0.05 J/m² behind: electron barrier 2.26 eV, hole barrier 2.14 eV, dipole +1.77 eV and work of separation 1.77 J/m² (its joined cell's furthest atom, of N, moved 0.79 Å)", "another pair of endings ties with the first, in this ranking or in the potential's alone, so its values could have come first"], "bonding": "shortest distance across 2.02 Å (V–N, the film's atom first); contacts within 1.17 times their covalent radii and 0.7 Å of both atoms' shortest: V–N 4.6 per nm² at 2.02 Å, Ir–Sr 13.7 per nm² at 3.36–3.44 Å", "structure": {"cell_A": [[3.952, 0.0, 0.0], [0.0, 5.533, 0.0], [0.0, 0.0, 43.2]], "symbols": "N Sr C N N Sr C N N Sr C N N Sr C N N Sr C N N Sr C N Ir Ir V Ir Ir Ir V Ir Ir Ir V Ir Ir Ir V Ir Ir Ir V Ir", "substrate_atoms": 24, "positions_from_the_learned_potential_A": [[0.0, 2.3, 6.56], [1.98, 3.84, 6.96], [0.0, 1.14, 6.91], [0.0, 5.49, 7.3], [1.98, 3.76, 9.52], [0.0, 5.4, 9.96], [1.98, 2.62, 10.0], [1.98, 1.5, 10.48], [3.95, 5.19, 12.59], [1.98, 1.3, 13.1], [0.0, 4.07, 13.1], [0.0, 2.94, 13.61], [1.98, 1.07, 15.71], [0.0, 2.71, 16.22], [1.98, 5.48, 16.22], [1.98, 4.35, 16.72], [0.0, 2.54, 18.89], [1.98, 4.24, 19.29], [0.01, 1.44, 19.45], [0.01, 0.34, 20.0], [1.99, 3.82, 21.87], [0.01, 5.45, 22.59], [1.99, 2.77, 22.45], [1.99, 1.65, 23.0], [0.02, 2.96, 36.64], [0.02, 0.35, 36.64], [2.0, 1.66, 35.56], [2.0, 4.42, 35.4], [0.01, 0.25, 34.09], [0.02, 3.05, 34.09], [2.0, 4.42, 32.82], [1.99, 1.65, 32.77], [0.02, 3.03, 31.45], [0.02, 0.26, 31.45], [1.99, 1.65, 30.13], [1.99, 4.42, 30.13], [0.01, 0.25, 28.77], [0.01, 3.03, 28.77], [2.0, 4.46, 27.55], [1.99, 1.63, 27.55], [0.01, 2.95, 26.05], [0.01, 0.27, 26.05], [1.99, 1.74, 25.0], [1.99, 4.37, 25.12]], "relaxed_positions_A": [[0.0, 2.3, 6.56], [1.98, 3.84, 6.96], [0.0, 1.14, 6.91], [0.0, 5.49, 7.3], [1.98, 3.76, 9.52], [0.0, 5.4, 9.96], [1.98, 2.62, 10.0], [1.98, 1.5, 10.48], [3.95, 5.19, 12.59], [1.98, 1.3, 13.1], [0.0, 4.07, 13.1], [0.0, 2.94, 13.61], [1.98, 1.07, 15.71], [0.0, 2.71, 16.22], [1.98, 5.48, 16.22], [1.98, 4.35, 16.72], [0.0, 2.51, 18.85], [1.98, 4.2, 19.31], [0.0, 1.41, 19.4], [0.01, 0.3, 19.94], [1.98, 3.82, 21.85], [0.01, 5.43, 22.59], [1.99, 2.74, 22.4], [1.99, 1.61, 22.93], [0.02, 2.95, 36.59], [0.02, 0.33, 36.58], [2.0, 1.64, 35.51], [1.99, 4.4, 35.35], [0.01, 0.23, 34.03], [0.01, 3.03, 34.03], [1.99, 4.4, 32.77], [1.99, 1.63, 32.71], [0.01, 3.02, 31.4], [0.01, 0.25, 31.4], [1.99, 1.63, 30.07], [1.99, 4.4, 30.07], [0.01, 0.22, 28.73], [0.01, 3.02, 28.73], [1.99, 4.49, 27.49], [1.99, 1.57, 27.5], [0.01, 2.92, 25.99], [0.01, 0.27, 26.01], [1.99, 1.69, 24.95], [1.99, 4.34, 25.08]], "largest_force_eV_per_A": 0.071}, "run_times": ["structure search with the learned potential PET-MAD and D3 (44 atoms): 124 s on 16 vCPUs (AMD EPYC).", "r²SCAN+rVV10 potentials and edges of a bulk crystal in our DFT code (4 atoms): 8 s on 16 vCPUs (AMD EPYC).", "HSE06 band edges of a bulk crystal in our DFT code (4 atoms): 6 s on 16 vCPUs (AMD EPYC).", "r²SCAN+rVV10 relaxation of a slab in our DFT code, 5 runs (20 to 44 atoms): 18 to 219 s each on 16 vCPUs (AMD EPYC, Intel Xeon).", "r²SCAN+rVV10 single point of a slab in our DFT code, 5 runs (20 to 44 atoms): 25 to 110 s each on 16 vCPUs (AMD EPYC, Intel Xeon)."]}